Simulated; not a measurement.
{"formula": "Rh8Pt3", "space_group": "C2/m", "property": "Bader charges", "method": {"name": "r²SCAN, with Bader's analysis of the density", "program": "our DFT code", "known_error": "In our tests on over 100 crystals, our DFT code's and VASP's mean charges of an element differed by 0.01 e in the median, and by about 0.3 e at most, in perchlorates, where our DFT code's match a calculation with all the electrons."}, "notes": ["A Bader charge is not an oxidation state: in a salt it's usually smaller, and in an alloy it also counts how the atoms share the space.", "Our own script averages the atoms' charges, and gives any maximum of the density on a bond between two like atoms of a non-metal or metalloid to those atoms.", "Electrons between the atoms, as in an electride, count as an atom's unless the density has a maximum there.", "The values leave out spin–orbit coupling."], "structure": {"cell": {"a": 8.588, "b": 3.835, "c": 9.79, "beta": 105.25}, "sites": [["Rh", "4i", 0.1813, 0, 0.2724], ["Rh", "4i", 0.2721, 0, 0.9083], ["Rh", "4i", 0.3616, 0, 0.5452], ["Rh", "4i", 0.454, 0, 0.1805], ["Pt", "2a", 0, 0, 0], ["Pt", "4i", 0.0909, 0, 0.6379]], "relaxed_in": "r²SCAN", "starting_structure": "a guess, made by putting other elements into another crystal's structure, and relaxing or resizing it with learned potentials"}, "values": {"mean_charges_e": {"Rh": 0.11, "Pt": -0.29}, "mean_basin_volumes_Å3": {"Rh": 13.6, "Pt": 15.7}}, "ground_state": {"method": "r²SCAN", "program": "our DFT code", "energy_above_hull_meV_per_atom": 0, "magnetic_order": "none"}, "run_times": {"this_property": ["Our DFT code, r²SCAN single point with Bader charges (11 atoms, 540 k-points): 21 s on 16 vCPUs (AMD EPYC)."]}}